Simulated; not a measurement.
{"title": "Diffusion of Fe through V₂N, as an interstitial", "series": ["Fe in conducting nitrides, between the sites", "Guests in V₂N, between the sites"], "method": "Plane-wave PAW DFT in our DFT code, in a neutral periodic cell of the ideal crystal, of fixed size, at 0 K, with no zero-point energy or spin–orbit coupling. The learned potential PET-MAD-S 1.6 proposed starting structures, and gives none of the values. r²SCAN relaxed them with quicker settings: a 2×2×2 k-mesh, a smearing of 0.2 eV, coarser grids, larger cores for a host's late metals, and plane waves that fade out around 390 eV. r²SCAN's energies are single points at those structures, on a 6×6×6 mesh (interpolated from a coarser one) with that cutoff at 510 eV and a search for lower electronic and magnetic states, and are extrapolated from a smearing of 0.1 eV to none. PBEsol, RPBE and optB86b-vdW gave single points on the coarse mesh, with spin only where r²SCAN has moments and with those structures stretched to each one's own lattice, and take r²SCAN's correction for the mesh.", "search": "The potential found 28 forms and tried 81 paths between them. r²SCAN then made 25 relaxations, screened the saddles that could matter by single points, and made 18 climbing-image elastic bands, from bent starts. No saddle's vibrations were calculated. The search lets the guest push out a host atom that stays near, but adds no other defect to the ideal crystal. This is diffusion through the perfect lattice, while in a real film grain boundaries are often much faster.", "definitions": "The migration barrier is the highest saddle of the lowest path found on which the guest can travel without end, over the defect's lowest form. The highest saddle over the guest's own element is the solution energy plus the barrier. The guest comes from body-centred cubic Fe, whose atoms' moments, in μB, are 2.6 in r²SCAN, 2.1 in PBEsol, 2.2 in RPBE and 2.1 in optB86b-vdW. A relaxation volume is by how much the defect would swell the crystal at a fixed shape (which the bulk modulus also assumes), and directions are on the conventional cell's three axes.", "known_errors": "Interstitials' barriers in compounds haven't been checked against measurements. In tests, a final mesh 1.6 times as dense moved 9 barriers by 0.01 eV on average (0.4% of their size, and 0.03 eV at most), and 21 vacancies' formation energies by 0.03 eV on average (1.4% of their size, and 0.13 eV at most). Cells of twice the size moved 14 barriers by 0.09 eV on average (3.0% of their size, and 0.39 eV at most), and 12 vacancies' formation energies by 0.07 eV on average (2.3% of their size, and 0.29 eV at most). VASP in our DFT code's place moved 7 barriers by 0.01 eV on average (0.3% of their size, and 0.02 eV at most), and 4 vacancies' formation energies by 0.01 eV on average (0.3% of their size, and 0.02 eV at most). The search can miss a lower path or form. Of 53 routes that a test searched again, twice as hard and with other potentials, 4 ended with a saddle or a resting form over 0.1 eV lower, and 2 with one that much higher, by up to 23% of the barrier. ", "host": {"name": "V₂N", "structure": "ε-Fe₂N type, a hexagonal metal with half its octahedral holes filled", "space_group": "P-31m (162)", "r²SCAN lattice constants, Å": [4.876, 4.876, 4.515], "r²SCAN bulk modulus, GPa": 287, "supercell": "108 sites, at least 10.75 Å from their images", "formation energy, eV per atom": {"r²SCAN": -1.1, "PBEsol": -1.12, "RPBE": -0.85, "optB86b-vdW": -1.1}, "r²SCAN mean Bader charges, e": {"V": 0.89, "N": -1.79}, "r²SCAN chemical potentials, in eV from the pure elements'": {"V-rich": {"V": 0.0, "N": -3.29}, "N-rich": {"V": -1.64, "N": 0.0}}}, "values": {"migration barrier, eV": {"r²SCAN": 1.64, "PBEsol": 1.62, "RPBE": 1.67, "optB86b-vdW": 1.57}, "solution energy, eV": {"r²SCAN": 3.93, "PBEsol": 3.34, "RPBE": 3.35, "optB86b-vdW": 3.23}, "highest saddle over the guest's own element, eV": {"r²SCAN": 5.57, "PBEsol": 4.96, "RPBE": 5.02, "optB86b-vdW": 4.8}, "directions": "That barrier is for travel within the (0 0 1) plane or any equivalent.", "migration barrier in all three dimensions, eV": {"r²SCAN": 2.05, "PBEsol": 2.08, "RPBE": 2.02, "optB86b-vdW": 2.03}, "agreement": "r²SCAN, PBEsol, RPBE and optB86b-vdW put the migration barrier from 1.57 to 1.67 eV, a spread of 6% of r²SCAN's value."}, "rates": {"about": "Each is log₁₀ of a rate in s⁻¹, as ν exp(−E/kT) with that functional's energy. ν is 5.2 THz, the frequency in a sine-shaped well of the limiting hop's r²SCAN height, length and mass. That leaves out the entropy and the number of equivalent hops, which can add two or more decades, and an error of 0.1 eV is 0.75 decades at 400 °C.", "one interstitial's passages over the highest saddle": {"100 °C": {"r²SCAN": -9.4, "PBEsol": -9.2, "RPBE": -9.8, "optB86b-vdW": -8.5}, "400 °C": {"r²SCAN": 0.5, "PBEsol": 0.6, "RPBE": 0.2, "optB86b-vdW": 0.9}, "800 °C": {"r²SCAN": 5.0, "PBEsol": 5.1, "RPBE": 4.9, "optB86b-vdW": 5.3}}}, "the lowest form, in r²SCAN": {"form": "The guest lies off the sites, 1.16 Å from the nearest. Empty or shared site: N (1.2 Å from the guest). An atom of N (3.3 Å from the guest) lies off the sites, 1.95 Å from an atom of V.", "guest's nearest atoms' distances, Å": {"V": [2.02, 2.02, 2.02]}, "guest's Bader charge, e": -1.18, "guest's Bader volume, Å³": 14.2, "guest's moment, μB": 0.0, "relaxation volume, Å³": 12.9, "atoms around the guest (x y z from it, Å)": "V 0.98 1.77 -0.05; V 1.03 -1.74 -0.04; V -2.02 -0.02 -0.04; V 1.60 0.01 2.16; V -0.80 -1.39 2.16; V -0.81 1.39 2.16; V 1.63 -0.02 -2.19; V -0.83 -1.40 -2.19; V -0.80 1.42 -2.19; N 2.51 -1.44 1.12; N -0.01 2.90 1.12; N -2.51 -1.46 1.12; N 2.51 1.44 -1.18; N -0.01 -2.90 -1.18; N -2.51 1.46 -1.18; N 0.00 0.00 -3.26; V 3.28 0.03 0.01; V -1.61 -2.86 0.01; V -1.67 2.82 0.01; N 0.00 0.00 3.34"}, "the highest saddle, in r²SCAN": {"on a hop in which": "the guest moves 1.21 Å", "guest's nearest atoms' distances, Å": {"V": [1.96, 2.09, 2.17, 2.31], "N": [2.12, 2.31, 2.4]}, "guest's Bader charge, e": -0.38, "guest's Bader volume, Å³": 11.7, "guest's moment, μB": 1.06, "relaxation volume, Å³": 11.5, "guest's moment in the other methods, μB": {"PBEsol": 0.0, "RPBE": 0.0, "optB86b-vdW": 0.0}, "atoms around the guest (x y z from it, Å)": "V 1.68 -0.22 -0.99; V -0.78 -0.23 1.92; N 0.24 1.20 -1.74; V -1.59 1.34 -0.60; N -2.24 -0.21 0.54; V -1.47 -1.69 -0.57; N 0.26 -1.62 -1.75; V 1.85 1.16 1.63; V 1.06 2.54 -0.59; N 2.82 -0.22 0.57; V 1.84 -1.60 1.61; V -0.55 -0.21 -2.87; N 0.24 1.20 2.84; V -0.58 2.56 1.64; V 1.06 -2.98 -0.60; N 0.24 -1.64 2.82; V -0.58 -3.01 1.64"}, "path": {"about": "Energies here are r²SCAN's with the quicker settings, over form A, which is the lowest with the final ones. These hops can be repeated without end, and each round advances the guest by 2.44 Å along [0 1 0] on average.", "forms": {"A": {"energy, eV": 0.0, "form": "The guest lies off the sites, 1.16 Å from the nearest. Empty or shared site: N (1.2 Å from the guest). An atom of N (3.3 Å from the guest) lies off the sites, 1.95 Å from an atom of V."}, "B": {"energy, eV": 1.13, "form": "The guest lies off the sites, 1.27 Å from the nearest. Empty or shared site: V (1.3 Å from the guest). An atom of V (2.0 Å from the guest) lies off the sites, 1.9 Å from an atom of N."}, "C": {"energy, eV": 1.57, "form": "The guest lies off the sites, 1.15 Å from the nearest. Empty or shared site: V (1.1 Å from the guest). An atom of V (2.0 Å from the guest) lies off the sites, 1.93 Å from an atom of N."}}, "hops": [{"from": "B", "to": "C", "in which": "the guest moves 1.21 Å", "top, eV": 1.59}, {"from": "C", "to": "B", "in which": "the guest moves 1.21 Å", "top, eV": 1.59}, {"from": "B", "to": "B", "in which": "the guest moves 1.13 Å", "top, eV": 1.27}]}, "run_times": ["r²SCAN relaxation of the perfect supercell, in our DFT code (108 atoms): 55 s on 16 vCPUs (AMD EPYC).", "r²SCAN single points at the full cutoff, on the fine mesh with a search for lower electronic states, and on the coarse mesh, in our DFT code (108 atoms): 657 s on 16 vCPUs (AMD EPYC).", "single points in PBEsol, RPBE, optB86b-vdW, in our DFT code (108 atoms): 103 s on 8 vCPUs (AMD EPYC).", "relaxations of a reference crystal or molecule in each functional, in our DFT code, 8 runs (1 to 9 atoms): 8 to 49 s each on 8 vCPUs (AMD EPYC).", "a search for forms and paths with the learned potential PET-MAD-S 1.6, which only proposes structures (109 atoms): 1,365 s on 8 vCPUs (Intel Xeon).", "a stretch of the search for the lowest path, which is many r²SCAN relaxations and elastic bands, in our DFT code (109 atoms): 1,521 s on one H100.", "r²SCAN single points at the full cutoff, on the fine mesh with a search for lower electronic states, and on the coarse mesh, in our DFT code, 3 runs (109 atoms): 31 to 37 s each on one H100.", "single points in PBEsol, RPBE, optB86b-vdW, in our DFT code (109 atoms): 57 s on one H100."]}